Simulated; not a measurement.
{"formula": "La3Pt4Ge6", "space_group": "P2_1/m", "property": "electric field gradients and quadrupole couplings", "method": {"name": "r²SCAN", "program": "dft", "known_error": "In our tests on 74 crystals, 83 quadrupole couplings of various elements lay typically 10% from the measured ones, and within 25% four times in five, though small ones can be far off."}, "notes": ["Spin–orbit coupling is left out, which can move the gradients at and beside Pt. In our tests it moved some heavy elements' by next to nothing, and Bi's in Bi₂Se₃ by over half."], "caution": "Some of these results are doubtful; see the notes after them.", "values": {"sites": null}, "structure": {"cell": {"a": 8.924, "b": 4.477, "c": 13.417, "beta": 99.55}, "sites": [["La", "2e", 0.0706, 0.25, 0.3161], ["La", "2e", 0.587, 0.25, 0.3162], ["La", "2e", 0.7646, 0.25, 0.0583], ["Pt", "2e", 0.1493, 0.25, 0.5856], ["Pt", "2e", 0.4709, 0.25, 0.8746], ["Pt", "2e", 0.6458, 0.25, 0.5948], ["Pt", "2e", 0.9663, 0.25, 0.8744], ["Ge", "2e", 0.12, 0.25, 0.0714], ["Ge", "2e", 0.1941, 0.25, 0.7752], ["Ge", "2e", 0.3764, 0.25, 0.497], ["Ge", "2e", 0.4156, 0.25, 0.0716], ["Ge", "2e", 0.6956, 0.25, 0.7815], ["Ge", "2e", 0.8741, 0.25, 0.5038]], "relaxed_in": "r²SCAN", "starting_structure": "a guess, made by putting other elements into another crystal's structure, and relaxing or resizing it with learned potentials"}, "ground_state": {"method": "r²SCAN", "program": "dft", "energy_above_hull_meV_per_atom": 0, "magnetic_order": "none"}, "notes_on_the_results": {"notes": ["The gradients are for atoms at rest. Vzz is the tensor's principal value of largest size, in 10²¹ V/m², and η its asymmetry. A site's number counts its element's sites in the structure's order. None is given as a value, since a gradient at Pt didn't settle.", "At Pt1, Vzz = −9.63 towards a neighbouring Ge and η = 0.13. A coarser mesh of k-points changes it by 7%.", "At Pt2, Vzz = +15.3 towards a neighbouring Ge and η = 0.54.", "The gradient at Pt3 didn't settle, since its Vzz of about −1.46 changes by 0.37 on a coarser mesh of k-points.", "At Pt4, Vzz = +14.9 towards a neighbouring Ge and η = 0.59.", "By Löwdin's projections, Pt1's d orbitals hold 8.91 electrons, and dxy + dx²−y² − (dxz + dyz)/2 − dz² is −0.08, with z along the axis of Vzz; Pt2's d orbitals hold 8.92 electrons, and dxy + dx²−y² − (dxz + dyz)/2 − dz² is −0.02, with z along the axis of Vzz; Pt4's d orbitals hold 8.92 electrons, and dxy + dx²−y² − (dxz + dyz)/2 − dz² is −0.02, with z along the axis of Vzz. These counts move charge from anions to cations, so they compare only between sites with like neighbours, and to about 0.03 electron. A positive imbalance makes Vzz more positive, but uneven p orbitals, which aren't counted, often outweigh it.", "Vzz at other sites: La1 +2.15 (with η = 0.96, so of unsure sign), La2 +3.04, La3 −3.37, Ge1 +9.80, Ge2 +2.63, Ge3 −7.24, Ge4 +9.81, Ge5 +11.3, Ge6 −7.72.", "At another element's site that isn't called unsure, a coarser mesh of k-points may change the gradient by up to a quarter, or by 0.04 × 10²¹ V/m² where it is small."]}, "run_times": {"this_property": ["r²SCAN single point with electric field gradients, 2 runs (26 atoms, 800 eV cutoff): 2.2 min (96 k-points) and 2.7 min (192 k-points) on 16 vCPUs (Intel Xeon).", "r²SCAN single point (26 atoms, 180 k-points): 1.7 min on 16 vCPUs (Intel Xeon).", "Together these used 1.8 vCPU-hours."]}}